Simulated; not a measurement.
{"series": "Ordered monolayers: R = phenyl; bare Nb(110); 4.34 molecules per nm²", "what_changes": "the head", "about": "These values are gathered from the members' own records, and the series may have further members that aren't given here. A pair of members is compared in the methods that have both. The methods disagree on it if two put it in opposite orders, each by more than any stated margin, and it's otherwise too close to tell if one is within that margin. Signs are counted likewise. A percentage is null where the mean size is within the margin. Agreement between methods doesn't show that they're right.", "quantities": [{"quantity": "the energy of the equation, per molecule, in eV", "methods_and_checks": ["Plane-wave PAW DFT in VASP 6.6.1, at 0 K with no vibrations. rev-vdW-DF2 relaxed the structures, and r²SCAN+rVV10, optB88-vdW and BEEF-vdW are single points on those. These calculations missed our marks against measured monolayers, as their changes of work function are off by 69 to 87%, mostly too negative, and their energies are unchecked. A second, harder search of 55 random layers found a packing over 0.1 eV lower for 3 of them, by up to 0.3 eV (16%). It moved their changes of work function, which depend strongly on the packing, by about 0.14 eV (12%) on average, and by up to 1.6 eV."], "members": [{"member": "R–COOH → RCOO* + ½ H₂", "note": "A carboxylate has bent over, and binds through its carbon too, with two single C–O bonds. Its dipole is unlike the upright form's.", "rev-vdW-DF2": -3.42, "r²SCAN+rVV10": -3.74, "optB88-vdW": -3.58, "BEEF-vdW": -2.79}, {"member": "R–PO(OH)₂ → RPO₃H* + ½ H₂", "note": "Not every molecule has a bond to the face, going by distances. A ring has leant over, and binds the metal through its own carbons, so its values are unlike an upright layer's, which in BEEF-vdW is often the lower. A proton has passed between the cell's heads, which hold 0 and 2 acidic H, so the equation gives only their average form.", "rev-vdW-DF2": -3.59, "r²SCAN+rVV10": -3.96, "optB88-vdW": -3.66, "BEEF-vdW": -2.78}, {"member": "R–SH → RS* + ½ H₂", "rev-vdW-DF2": -3.06, "r²SCAN+rVV10": -3.33, "optB88-vdW": -3.12, "BEEF-vdW": -2.69}], "agreement": {"margin": 0.1, "all methods": {"on_each_member's_sign": {"agree": 3, "disagree": 0}, "on_each_pair's_order": {"agree": 0, "disagree": 0, "too_close_to_tell": 3}}, "r²SCAN+rVV10 against rev-vdW-DF2": {"on_each_member's_sign": {"agree": 3, "disagree": 0}, "on_each_pair's_order": {"agree": 3, "disagree": 0}, "mean_difference": -0.32, "mean_absolute_difference_as_percent_of_the_mean_size": 9.5, "mean_absolute_difference_in_changes_between_members_as_percent_of_their_mean_size": 18.9}, "optB88-vdW against rev-vdW-DF2": {"on_each_member's_sign": {"agree": 3, "disagree": 0}, "on_each_pair's_order": {"agree": 2, "disagree": 0, "too_close_to_tell": 1}, "mean_difference": -0.0967, "mean_absolute_difference_as_percent_of_the_mean_size": 2.9, "mean_absolute_difference_in_changes_between_members_as_percent_of_their_mean_size": 18.9}, "BEEF-vdW against rev-vdW-DF2": {"on_each_member's_sign": {"agree": 3, "disagree": 0}, "on_each_pair's_order": {"agree": 0, "disagree": 0, "too_close_to_tell": 3}, "mean_difference": 0.603, "mean_absolute_difference_as_percent_of_the_mean_size": 18.0, "mean_absolute_difference_in_changes_between_members_as_percent_of_their_mean_size": 83.0}}}, {"quantity": "the change of work function, in eV", "methods_and_checks": ["Plane-wave PAW DFT in VASP 6.6.1, at 0 K with no vibrations. rev-vdW-DF2 relaxed the structures, and r²SCAN+rVV10, optB88-vdW and BEEF-vdW are single points on those. These calculations missed our marks against measured monolayers, as their changes of work function are off by 69 to 87%, mostly too negative, and their energies are unchecked. A second, harder search of 55 random layers found a packing over 0.1 eV lower for 3 of them, by up to 0.3 eV (16%). It moved their changes of work function, which depend strongly on the packing, by about 0.14 eV (12%) on average, and by up to 1.6 eV."], "members": [{"member": "R–COOH → RCOO* + ½ H₂", "note": "A carboxylate has bent over, and binds through its carbon too, with two single C–O bonds. Its dipole is unlike the upright form's.", "rev-vdW-DF2": -1.18, "r²SCAN+rVV10": -1.31, "optB88-vdW": -1.11, "BEEF-vdW": -1.03}, {"member": "R–PO(OH)₂ → RPO₃H* + ½ H₂", "note": "Not every molecule has a bond to the face, going by distances. A ring has leant over, and binds the metal through its own carbons, so its values are unlike an upright layer's, which in BEEF-vdW is often the lower. A proton has passed between the cell's heads, which hold 0 and 2 acidic H, so the equation gives only their average form.", "rev-vdW-DF2": -0.07, "r²SCAN+rVV10": -0.2, "optB88-vdW": -0.01, "BEEF-vdW": 0.07}, {"member": "R–SH → RS* + ½ H₂", "rev-vdW-DF2": -1.85, "r²SCAN+rVV10": -1.99, "optB88-vdW": -1.8, "BEEF-vdW": -1.72}], "agreement": {"margin": 0.3, "all methods": {"on_each_member's_sign": {"agree": 2, "disagree": 0, "too_close_to_tell": 1}, "on_each_pair's_order": {"agree": 3, "disagree": 0}}, "r²SCAN+rVV10 against rev-vdW-DF2": {"on_each_member's_sign": {"agree": 2, "disagree": 0, "too_close_to_tell": 1}, "on_each_pair's_order": {"agree": 3, "disagree": 0}, "mean_difference": -0.133, "mean_absolute_difference_as_percent_of_the_mean_size": 12.9, "mean_absolute_difference_in_changes_between_members_as_percent_of_their_mean_size": 0.6}, "optB88-vdW against rev-vdW-DF2": {"on_each_member's_sign": {"agree": 2, "disagree": 0, "too_close_to_tell": 1}, "on_each_pair's_order": {"agree": 3, "disagree": 0}, "mean_difference": 0.06, "mean_absolute_difference_as_percent_of_the_mean_size": 5.8, "mean_absolute_difference_in_changes_between_members_as_percent_of_their_mean_size": 1.1}, "BEEF-vdW against rev-vdW-DF2": {"on_each_member's_sign": {"agree": 2, "disagree": 0, "too_close_to_tell": 1}, "on_each_pair's_order": {"agree": 3, "disagree": 0}, "mean_difference": 0.14, "mean_absolute_difference_as_percent_of_the_mean_size": 13.5, "mean_absolute_difference_in_changes_between_members_as_percent_of_their_mean_size": 1.1}}}]}